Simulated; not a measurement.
{"formula": "Sr5Ga9", "space_group": "R-3m", "property": "orbital make-up of the electronic states", "method": {"name": "r²SCAN, with Löwdin's projections of the states", "program": "our DFT code", "known_error": "In our tests on 61 crystals, our DFT code and VASP agreed within 0.05 eV on a centre and 1 point on a share nine times in ten, but another choice of orbitals often changes a share by 10 to 60% of itself, and typically moves a centre by 0.1 eV, or by 0.3 for an early metal's d and 0.7 for a metal's p."}, "notes": ["Our DFT code projects the states on free atoms' orbitals, made orthogonal by Löwdin's method, and our own script averages over energy, so counts and shares are approximate.", "A shell's centre is the mean energy of the middle 80% of its filled states, over all its element's atoms, and its marks are the means around their 10% and 90% points. Its count includes its share of the bonds, so a formally empty shell has one too.", "Energies are from the Fermi level, and states are counted down to −17 eV. A shell may have gaps between its marks, so its centre is a mean and needn't be a level. Weight in a distant band can pull a mark far out, and the centre too.", "Densities of states are of both spins, and are converged to about 5%, except beside narrow peaks and in dips. Those at the Fermi level are averaged over about 0.1 eV, so beside a steep edge they take in its tail.", "The rest of the states lies in shells that aren't named, such as most elements' outer s, or in no orbital, as between the atoms. Most metals' empty p shells aren't projected on, so their neighbours' counts and shares take in part of that weight.", "The empty d shell of Sr is projected on for the shares, and not for the counts.", "The d shell of Sr is wide enough to take in part of the neighbours' states, so its weight at the Fermi level can be too high."], "caution": "The crystal's structure or ground state is in some doubt; see the notes after the results.", "structure": {"cell": {"a": 5.79, "c": 34.586}, "sites": [["Sr", "3a", 0, 0, 0], ["Sr", "6c", 0, 0, 0.1833], ["Sr", "6c", 0, 0, 0.2836], ["Ga", "3b", 0, 0, 0.5], ["Ga", "6c", 0, 0, 0.3764], ["Ga", "18h", 0.1604, 0.8396, 0.1004]], "relaxed_in": "r²SCAN", "starting_structure": "a guess, made by putting other elements into another crystal's structure, and relaxing or resizing it with learned potentials"}, "values": {"filled_shells": {"Ga 4s": {"electrons_per_atom": 1.2, "centre_eV": -5.94, "lower_mark_eV": -9.1, "upper_mark_eV": -2.3}, "Ga 4p": {"electrons_per_atom": 2.5, "centre_eV": -2.55, "lower_mark_eV": -7.1, "upper_mark_eV": -0.5}}, "states_at_the_fermi_level_per_eV_per_atom": 0.31, "mean_states_per_eV_per_atom_in_ranges_from_the_fermi_level": {"−1.5 to 0 eV": 0.48, "−0.3 to 0 eV": 0.37, "0 to 0.3 eV": 0.32, "0 to 1.5 eV": 0.37}, "shares_at_the_fermi_level_percent": {"Ga 4p": 54, "Sr 4d": 33, "Ga 4s": 8, "the rest": 5}, "states_at_the_fermi_level_per_eV_per_atom_of_its_element": {"Sr 4d": 0.29, "Ga 4s": 0.037, "Ga 4p": 0.26}}, "ground_state": {"method": "r²SCAN", "program": "our DFT code", "energy_above_hull_meV_per_atom": 106, "magnetic_order": "none"}, "notes_on_the_results": {"notes": ["Within 1.5 eV of the Fermi level the density of states, per eV and atom and averaged over about 0.1 eV, is highest (0.72) at −1.45 eV. It stays above half of that from −2.68 to −0.12 eV, which reaches beyond those 1.5 eV. Within 1.5 eV of the Fermi level it is lowest (0.27) at +0.35 eV.", "The remaining notes are on the crystal's structure and ground state.", "Another structure of this formula, one built by analogy with a form of Eu₅Ga₉, in space group Cmcm, lies 68 meV per atom below the crystal."]}, "run_times": {"this_property": ["Our DFT code, r²SCAN single point with density of states, 2 runs (14 atoms, 7×7×7 k-mesh, 13×13×13 k-mesh for the density of states): 42 to 73 s each on 16 vCPUs.", "Of these, the runs added for the analysis of the shells (methods run: r²SCAN) used 11 vCPU-minutes.", "Of these, the runs added for the analysis of the Fermi level (methods run: r²SCAN) used 19 vCPU-minutes.", "A calculation may also rest on runs that weren't added for it."]}}